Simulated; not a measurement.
{"property": "ideal compressive strength", "host": "InAs", "host_structure": "zinc-blende", "load": "compression along [1 1 0]", "series": ["Ideal strengths of zinc-blende InAs", "The ideal strength of zinc-blende crystals in compression along [1 1 0]"], "definition": "The crystal is shortened along [1 1 0], which is z, with its atoms and the other five stresses relaxed. The stress and strain along z count as positive in compression. The x axis is along [0 0 1]. The ideal strength is the first peak of the true stress against the engineering strain, along a path that keeps the cell's periodicity and the symmetry that the load leaves. It is an upper bound for a crystal with no defects, and real ones usually fail far below it.", "method": "r²SCAN, PBEsol and RPBE each relaxed the crystal and followed its own path, in VASP 6.6.1 (a patched build), in a cell of 2 atoms with 4,096 k-points and Gaussian smearing of 0.1 eV. All values are from plane waves to 600 eV and the PAW datasets In_d_GW and As_d. Stresses were corrected for the basis's Pulay stress. An optimiser of ours relaxed whatever the load's symmetry leaves free, until what was left should change the stress by about 1% or 0.02 GPa, though a point, even the peak, can be some 6% high where the crystal is about to give way. The highest point was then nudged, within that symmetry, and relaxed again more tightly. A fall of under 2% or 0.03 GPa isn't counted as a peak. The peak is the highest calculated point, so its strain can be off by half a step, and its stress can be about 2% low. HSE06 is a single point at r²SCAN's peak, on 125 k-points. Its stress is the slope of its energy along that path, with r²SCAN's change to the finer mesh added, so it only estimates its own peak. The runs had no spin, and at the highest stress a start from parallel moments found no lower state. r²SCAN's path was tested near its highest stress, and further back if it was unstable there. The test took the phonons by finite displacements (Phonopy), at the 16 wavevectors of a supercell of 32 atoms with 36 k-points, and long waves in every direction from the elastic constants under that stress. It misses instabilities at other wavevectors, and any that has healed by that strain. Wavevectors are in the conventional cell's reciprocal vectors. Gaps are those on the k-mesh. There is no spin–orbit coupling, zero-point motion or temperature.", "known_errors": "Values of this sort haven't been checked against measurements. In a sample of cases, a finer k-mesh with less smearing moved most peaks by under 1%, but several metals' by up to 7%. Where a curve pauses, the mesh can also decide whether that pause counts as the first peak, and so change the value severalfold. Single points in a second code, our DFT code, on the same structures gave most peak stresses within 2%, and all over 1 GPa within 6%. Where PBEsol's peak was estimated in the same way as HSE06's, as a test, it missed that functional's own by 1% at the median, but by over 10% in a few cases.", "doubts": ["Some of these results are doubtful; see the notes after them."], "peak_stress_GPa": {"r2SCAN": 17.2, "PBEsol": 13.2, "RPBE": 12.5, "HSE06": 18.9}, "strain_at_the_peak_percent": {"r2SCAN": 18.0, "PBEsol": 16.6, "RPBE": 17.0}, "how_the_path_ends": {"r2SCAN, PBEsol and RPBE": "The stress passes through a smooth peak."}, "earlier_instability": "In r²SCAN the path becomes unstable at about 12.8% strain and 12.6 GPa, which is 73% of its highest stress, by a long elastic wave that runs along about (0, 0, 1) in x, y and z and moves the atoms along (0, 1, 0). Beyond that the crystal would leave this path. It may fail there, or turn into a less symmetric form that carries more, which wasn't followed.", "peak_stress_over_modulus_under_this_load_r2SCAN": 0.222, "unstrained_crystal": {"space_group": "F-43m (216)", "conventional_cell_to_which_the_indices_refer": {"r2SCAN": {"a_ang": 6.11}, "PBEsol": {"a_ang": 6.086}, "RPBE": {"a_ang": 6.255}}, "modulus_under_this_load_from_the_elastic_constants_r2SCAN_GPa": 78, "the_same_from_a_parabola_through_the_path's_first_three_points_r2SCAN_GPa": 78, "structure_r2SCAN": {"cell_ang": [[3.055, -2.16, 2.16], [3.055, 2.16, 2.16], [0.0, 0.0, 4.32]], "atoms_ang": ["In 0.000 0.000 0.000", "As 1.528 0.000 2.160"]}}, "path_r2SCAN": {"columns": ["strain_percent", "stress_GPa", "energy_meV_per_atom", "volume_change_percent", "strain_along_x_percent", "strain_along_y_percent", "the_In–As_bond_that_stretches_most_ang", "gap_eV"], "rows": ["0.0 | -0.01 | 0.0 | 0.0 | 0.0 | 0.0 | 2.646 | 0.0", "0.8 | 0.63 | 0.4 | -0.4 | 0.4 | 0.0 | 2.645 | 0.0", "2.0 | 1.61 | 2.8 | -0.9 | 1.1 | 0.0 | 2.644 | 0.0", "4.0 | 3.37 | 11.8 | -1.9 | 2.1 | 0.1 | 2.641 | 0.0", "6.0 | 5.29 | 27.5 | -3.0 | 3.1 | 0.1 | 2.638 | 0.0", "8.0 | 7.3 | 50.6 | -4.1 | 4.0 | 0.2 | 2.634 | 0.0", "10.0 | 9.47 | 81.8 | -5.2 | 5.0 | 0.3 | 2.63 | 0.0", "12.0 | 11.7 | 121.8 | -6.3 | 5.9 | 0.5 | 2.626 | 0.0", "14.0 | 14.0 | 170.9 | -7.3 | 6.8 | 0.9 | 2.624 | 0.0", "16.0 | 16.1 | 229.1 | -8.4 | 7.9 | 1.1 | 2.621 | 0.0", "18.0 | 17.2 | 294.9 | -8.9 | 9.0 | 1.9 | 2.625 | 0.0", "19.0 | 16.8 | 328.9 | -8.8 | 9.6 | 2.8 | 2.63 | 0.0", "20.0 | 14.7 | 360.9 | -8.2 | 9.0 | 5.2 | 2.643 | 0.0"]}, "path_PBEsol_strain_percent_and_stress_GPa": "0.0 0.01; 0.8 0.59; 2.0 1.49; 4.0 3.14; 6.0 4.87; 8.0 6.69; 10.0 8.53; 12.0 10.3; 14.0 11.9; 16.0 13.0; 16.6 13.2; 18.0 12.7", "path_RPBE_strain_percent_and_stress_GPa": "0.0 0.0; 0.8 0.53; 2.0 1.36; 4.0 2.83; 6.0 4.43; 8.0 6.05; 10.0 7.86; 12.0 9.6; 14.0 11.1; 16.0 12.2; 17.0 12.5; 18.0 12.4; 20.0 10.1", "at_the_highest_stress_r2SCAN": {"space_group": "Imm2 (44)", "stresses_xx_yy_zz_yz_xz_xy_GPa_tension_positive": [0.0, -0.01, -17.2, 0.0, 0.0, 0.0], "bonds_in_the_cell_with_their_lengths_unstrained_and_here_ang": ["2 In–As: 2.65 to 2.62", "2 In–As: 2.65 to 2.60"], "structure": {"cell_ang": [[3.331, -2.202, 1.771], [3.331, 2.202, 1.771], [0.0, 0.0, 3.543]], "atoms_ang": ["In -0.119 0.000 0.000", "As 1.784 0.000 1.771"]}}, "gaps_there_on_HSE06's_mesh_eV": {"HSE06": 0.0, "r2SCAN": 0.0}, "notes_on_the_results": {"doubts": ["HSE06's estimate is rough, since on its coarser k-mesh the same estimate of r²SCAN's own stress is 19% off."]}, "run_times": ["r²SCAN relaxation of the crystal, in VASP (2 atoms): 173 s on 16 vCPUs (AMD EPYC).", "r²SCAN relaxations along the path, in VASP, 2 runs (2 atoms): 1,185 to 1,234 s each on 16 vCPUs (AMD EPYC).", "r²SCAN single point at the peak, and a trial of moments, in VASP (2 atoms): 393 s on 16 vCPUs (AMD EPYC).", "HSE06 single point at the peak, in VASP (2 atoms): 666 s on 32 vCPUs (AMD EPYC).", "r²SCAN single point at the peak, in VASP (2 atoms): 27 s on 16 vCPUs (AMD EPYC).", "r²SCAN phonons and stiffness of the unstrained crystal, in VASP (32 atoms): 4,674 s on 32 vCPUs (AMD EPYC).", "r²SCAN phonons and stiffness of the strained crystal, in VASP, 4 runs (32 atoms): 3,957 to 8,119 s each on 32 vCPUs (AMD EPYC, Intel Xeon).", "PBEsol relaxation of the crystal, in VASP (2 atoms): 38 s on 16 vCPUs (AMD EPYC).", "PBEsol relaxations along the path, in VASP (2 atoms): 525 s on 16 vCPUs (AMD EPYC).", "RPBE relaxation of the crystal, in VASP (2 atoms): 62 s on 16 vCPUs (AMD EPYC).", "RPBE relaxations along the path, in VASP (2 atoms): 1,146 s on 16 vCPUs (AMD EPYC)."]}